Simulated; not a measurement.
{"subject": "Diffusion of S along the Σ9 (114)[1-10] symmetric tilt boundary of Ir (fcc)", "series": ["Solutes and the host's own atoms diffusing along the Σ9 (114)[1-10] symmetric tilt boundary of Ir (fcc), in which the moving element changes", "Diffusion of S along grain boundaries of Ir (fcc), in which the boundary changes", "Diffusion of S along the Σ9 (114)[1-10] symmetric tilt boundary of metals, in which the host changes"], "method": "Plane-wave PAW r²SCAN, at a cutoff of 570 eV, with no spin–orbit coupling, zero-point energy, tunnelling or entropy. The periodic cell has 200 sites and one defect, 10.9 Å from its images. Its size is fixed, as are the atoms at its second boundary, 11.6 Å away. The perfect crystal's cell has 108 sites, and meshes that are about as dense. A learned potential proposed the defect's forms and the hops between them, some of several atoms at once, within about 4.5 Å of the boundary. An optimiser of ours then relaxed on r²SCAN's forces the forms that might be lowest, and the forms and saddles of the lowest routes, aiming at 0.03 eV/Å, on 4 k-points and with a Gaussian smearing of 0.25 eV. Those runs had no spin. It passed by those of the host's hops that the potential, corrected by the case's DFT results, put about 0.3 eV or more under their route's top. Hops in which atoms pass from site to site in a ring round the cell were left out. Each relaxed hop was traced from end to end, in steps that move no atom by more than about 1 Å, so a short one may have no points but its ends and its top. No frequencies were calculated. Each energy is a single point on 21 k-points, with a search for lower electronic states, extrapolated from a smearing of 0.15 eV. There the program solves a few k-points and interpolates to the rest, and the search's trials take a coarser mesh. The other methods are such single points on r²SCAN's deciding structures, on 21 k-points, scaled to their own volume of Ir: PBEsol (330 eV, lengths × 0.9959) and RPBE (330 eV, lengths × 1.011). Lengths, charges and moments are r²SCAN's. A route is a chain of hops that carries S on without end, at least partly along the named direction, and its migration barrier is its highest point over that defect's lowest form. A guest and its vacancy or extra atom travel together, within about half the cell's width, so routes on which they part are left out. Each activation energy counts from the lowest state in its own cell, so where the boundary binds the mover it can have a higher one than the crystal and still carry more. An activation energy adds the cost of forming that defect from the lowest state of S in the same cell, with the host's atoms taken from or given to the perfect crystal.", "known_errors": "In random cases without a gap, a second search, twice as hard and on another potential, changed the easiest direction's value by 0.03 eV on average (2% of the mean value), and by over 0.1 eV in 4 of 32, and the other direction's by 0.02 eV on average (1% of the mean value), and by over 0.1 eV in 3 of 32. In tests, mostly of metals' grain boundaries, a new search in a cell of about twice the area changed the easiest direction's value by 0.15 eV on average (8% of the mean value), and by over 0.1 eV in 7 of 12, and the other direction's by 0.13 eV on average (6% of the mean value), and by over 0.1 eV in 3 of 11. One ordered boundary or interface at 0 K isn't a real one, which is more disordered and has many routes.", "lab_check": "This sort missed its lab check, of activation energies in metals. Differences between guests in one metal were off by 0.41 eV, or 148% of their measured size. Differences between metals' self-diffusion were off by 0.50 eV, or 54% of their measured size. Most guests' measurements are of the triple product, which includes segregation, and were compared with the route's top over the guest in the perfect crystal. The median of three of our higher-energy boundaries stood for a polycrystal. Each was taken in its easiest direction, though a real polycrystal needs the harder ones too.", "clean_boundary": {"method": "r²SCAN", "crystal": "fcc", "sigma": 9, "disorientation_deg": 38.94, "energy_J_m2": 1.63, "excess_volume_A": 0.31, "work_of_separation_J_m2": 4.76, "roomiest_hole_radius_A": 2.07, "roomiest_hole_radius_in_the_bulk_A": 1.92, "repeat_in_coincidence_cells": 1, "found_by": "A search of 18,417 trials on interatomic potentials, ranked by the learned PET-MAD, varied the grains' slide, the boundary's number of atoms and its repeat, at the crystal's composition. r²SCAN relaxed the lowest candidates, and this is the lowest of those that ended soundly, or the simplest that ties with it. Another form lies within 3% of its energy."}, "in_the_perfect_crystal": [{"defect": "S on a site", "searched": {"PET-MAD": {"starts": 5, "forms": 2}, "r²SCAN": {"forms": 2}}, "forms": [{"form": "A", "S": {"neighbours_A": {"Ir": [2.34, 2.34, 2.35, 2.35]}, "next_atom_beyond_those_A": 2.83, "Voronoi_volume_A3": 14.2, "from_the_nearest_Ir_site_A": 0.62, "Bader_charge_e": -0.19}, "over_the_lowest_form_eV": {"r²SCAN": 0.0}}, {"form": "B", "S": {"neighbours_A": {"Ir": [2.3, 2.31, 2.31]}, "next_atom_beyond_those_A": 2.79, "Voronoi_volume_A3": 14.3, "from_the_nearest_Ir_site_A": 0.58, "Bader_charge_e": -0.17}, "over_the_lowest_form_eV": {"r²SCAN": 0.07}}], "lowest_form_over_the_lowest_state_of_S_here_eV": {"r²SCAN": 0.0, "PBEsol": 0.0, "RPBE": 0.0}}, {"defect": "S in place of Ir, with one Ir vacancy", "searched": {"PET-MAD": {"starts": 20, "forms": 9, "paths": 128}, "r²SCAN": {"forms": 2, "paths": 5, "further_tops_looked_at": 1}}, "forms": [{"form": "A", "S": {"neighbours_A": {"Ir": [2.35, 2.35, 2.35, 2.35]}, "next_atom_beyond_those_A": 2.92, "Voronoi_volume_A3": 16.8, "from_the_nearest_Ir_site_A": 0.96, "Bader_charge_e": -0.24}, "emptiest_Ir_site_before_it_was_emptied": {"neighbours_A": {"Ir": [2.72, 2.72, 2.72, 2.72, 2.72, 2.72, 2.72, 2.72, 2.72, 2.72, 2.72, 2.72]}, "next_atom_beyond_those_A": 3.84, "Voronoi_volume_A3": 14.2}, "nearest_atom_to_that_site_now_A": 1.76, "S_to_that_A": 1.76, "over_the_lowest_form_eV": {"r²SCAN": 0.0}}, {"form": "B", "S": {"neighbours_A": {"Ir": [2.27, 2.27, 2.5, 2.5]}, "next_atom_beyond_those_A": 2.82, "Voronoi_volume_A3": 15.8, "from_the_nearest_Ir_site_A": 0.6, "Bader_charge_e": -0.19}, "emptiest_Ir_site_before_it_was_emptied": {"neighbours_A": {"Ir": [2.72, 2.72, 2.72, 2.72, 2.72, 2.72, 2.72, 2.72, 2.72, 2.72, 2.72, 2.72]}, "next_atom_beyond_those_A": 3.84, "Voronoi_volume_A3": 14.2}, "nearest_atom_to_that_site_now_A": 2.52, "S_to_that_A": 2.52, "over_the_lowest_form_eV": {"r²SCAN": 0.45}}], "lowest_form_over_the_lowest_state_of_S_here_eV": {"r²SCAN": 0.74, "PBEsol": 1.05, "RPBE": 0.8}, "main_hops": [{"hop": 1, "between_forms": ["B", "A"], "atoms_that_move_A": [["Ir", 2.68]], "Ir_at_the_top": {"neighbours_A": {"S": [2.28], "Ir": [2.53, 2.57, 2.59, 2.8, 2.84, 2.86]}, "next_atom_beyond_those_A": 3.28, "Voronoi_volume_A3": 17.6, "Bader_charge_e": 0.11}, "top_over_its_two_ends_eV": {"r²SCAN": [1.52, 1.97]}, "top_over_the_lowest_form_eV": {"r²SCAN": 1.97}}], "lowest_route_in_any_direction": {"hops_in_a_repeat": 7, "repeat_A": 2.72, "highest_hop": 1, "migration_barrier_eV": {"r²SCAN": 1.97, "PBEsol": 1.97, "RPBE": 1.83}}}, {"defect": "S as an interstitial, or on a site beside an interstitial Ir atom", "not_calculated": "The learned potential put this defect's forms, and any routes that it found, over 1 eV above another's."}], "at_the_boundary": [{"defect": "S on a site", "searched": {"PET-MAD": {"starts": 35, "forms": 22}, "r²SCAN": {"forms": 6}}, "forms": [{"form": "A", "S": {"height_A": 0.56, "neighbours_A": {"Ir": [2.31, 2.32, 2.34, 2.34, 2.4, 2.4]}, "next_atom_beyond_those_A": 3.15, "Voronoi_volume_A3": 14.1, "from_the_nearest_Ir_site_A": 1.49, "Bader_charge_e": -0.28}, "over_the_lowest_form_eV": {"r²SCAN": 0.0}}, {"form": "B", "S": {"height_A": 0.55, "neighbours_A": {"Ir": [2.15, 2.17, 2.17, 2.23]}, "next_atom_beyond_those_A": 3.3, "Voronoi_volume_A3": 15.4, "from_the_nearest_Ir_site_A": 1.91, "Bader_charge_e": -0.2}, "over_the_lowest_form_eV": {"r²SCAN": 0.09}}], "lowest_form_over_the_lowest_state_of_S_here_eV": {"r²SCAN": 0.0, "PBEsol": 0.0, "RPBE": 0.0}}, {"defect": "S in place of Ir, with one Ir vacancy", "searched": {"PET-MAD": {"starts": 292, "forms": 346, "paths": 1142}, "r²SCAN": {"forms": 47, "paths": 35, "further_tops_looked_at": 9}}, "forms": [{"form": "A", "S": {"height_A": 0.62, "neighbours_A": {"Ir": [2.27, 2.28, 2.34, 2.45]}, "next_atom_beyond_those_A": 3.1, "Voronoi_volume_A3": 17.6, "from_the_nearest_Ir_site_A": 1.49, "Bader_charge_e": -0.26}, "emptiest_Ir_site_before_it_was_emptied": {"height_A": 1.62, "neighbours_A": {"Ir": [2.61, 2.61, 2.63, 2.63, 2.68, 2.68, 2.7, 2.72, 2.72, 2.77, 2.77]}, "next_atom_beyond_those_A": 3.67, "Voronoi_volume_A3": 14.3}, "nearest_atom_to_that_site_now_A": 1.62, "S_to_that_A": 1.62, "over_the_lowest_form_eV": {"r²SCAN": 0.0}}, {"form": "B", "S": {"height_A": 1.91, "neighbours_A": {"Ir": [2.21, 2.27, 2.28, 2.34]}, "next_atom_beyond_those_A": 3.13, "Voronoi_volume_A3": 16.4, "from_the_nearest_Ir_site_A": 1.19, "Bader_charge_e": -0.23}, "emptiest_Ir_site_before_it_was_emptied": {"height_A": 0.78, "neighbours_A": {"Ir": [2.65, 2.67, 2.67, 2.69, 2.69, 2.72, 2.72, 2.83, 2.83, 2.84, 3.0]}, "next_atom_beyond_those_A": 3.8, "Voronoi_volume_A3": 15.6}, "nearest_atom_to_that_site_now_A": 1.75, "S_to_that_A": 1.75, "host_atoms_well_off_their_sites": 1, "over_the_lowest_form_eV": {"r²SCAN": 0.73}}, {"form": "C", "S": {"height_A": 1.42, "neighbours_A": {"Ir": [2.2, 2.24, 2.25, 2.33]}, "next_atom_beyond_those_A": 3.09, "Voronoi_volume_A3": 16.6, "from_the_nearest_Ir_site_A": 0.98, "Bader_charge_e": -0.23}, "emptiest_Ir_site_before_it_was_emptied": {"height_A": 2.72, "neighbours_A": {"Ir": [2.61, 2.61, 2.64, 2.65, 2.65, 2.66, 2.66, 2.66, 2.72, 2.72, 2.84]}, "next_atom_beyond_those_A": 3.71, "Voronoi_volume_A3": 14.2}, "nearest_atom_to_that_site_now_A": 1.98, "S_to_that_A": 1.98, "host_atoms_well_off_their_sites": 1, "over_the_lowest_form_eV": {"r²SCAN": 0.79}}, {"form": "D", "S": {"height_A": 0.96, "neighbours_A": {"Ir": [2.22, 2.34, 2.36, 2.53]}, "next_atom_beyond_those_A": 2.89, "Voronoi_volume_A3": 17.2, "from_the_nearest_Ir_site_A": 0.77, "Bader_charge_e": -0.28}, "emptiest_Ir_site_before_it_was_emptied": {"height_A": 2.72, "neighbours_A": {"Ir": [2.61, 2.61, 2.64, 2.65, 2.65, 2.66, 2.66, 2.66, 2.72, 2.72, 2.84]}, "next_atom_beyond_those_A": 3.71, "Voronoi_volume_A3": 14.2}, "nearest_atom_to_that_site_now_A": 2.03, "S_to_that_A": 2.03, "over_the_lowest_form_eV": {"r²SCAN": 0.83}}, {"form": "E", "S": {"height_A": 1.16, "neighbours_A": {"Ir": [2.28, 2.28, 2.34]}, "next_atom_beyond_those_A": 2.91, "Voronoi_volume_A3": 17.9, "from_the_nearest_Ir_site_A": 1.0, "Bader_charge_e": -0.26}, "emptiest_Ir_site_before_it_was_emptied": {"height_A": 0.46, "neighbours_A": {"Ir": [2.56, 2.61, 2.61, 2.65, 2.72, 2.72, 2.72, 2.72, 2.77, 2.77, 2.93]}, "next_atom_beyond_those_A": 3.66, "Voronoi_volume_A3": 14.6}, "nearest_atom_to_that_site_now_A": 1.67, "S_to_that_A": 1.67, "over_the_lowest_form_eV": {"r²SCAN": 1.21}}, {"form": "F", "S": {"height_A": 1.08, "neighbours_A": {"Ir": [2.27, 2.29, 2.33]}, "next_atom_beyond_those_A": 2.74, "Voronoi_volume_A3": 15.7, "from_the_nearest_Ir_site_A": 0.8, "Bader_charge_e": -0.23}, "emptiest_Ir_site_before_it_was_emptied": {"height_A": 0.46, "neighbours_A": {"Ir": [2.56, 2.61, 2.61, 2.65, 2.72, 2.72, 2.72, 2.72, 2.77, 2.77, 2.93]}, "next_atom_beyond_those_A": 3.66, "Voronoi_volume_A3": 14.6}, "nearest_atom_to_that_site_now_A": 2.46, "S_to_that_A": 3.8, "over_the_lowest_form_eV": {"r²SCAN": 2.03}}], "lowest_form_over_the_lowest_state_of_S_here_eV": {"r²SCAN": 0.23, "PBEsol": 0.6, "RPBE": 0.28}, "main_hops": [{"hop": 1, "between_forms": ["B", "C"], "atoms_that_move_A": [["S", 1.14]], "S_at_the_top": {"height_A": 1.65, "neighbours_A": {"Ir": [2.17, 2.22, 2.22]}, "next_atom_beyond_those_A": 2.9, "Voronoi_volume_A3": 17.4, "Bader_charge_e": -0.25}, "top_over_its_two_ends_eV": {"r²SCAN": [0.42, 0.35]}, "top_over_the_lowest_form_eV": {"r²SCAN": 1.15}}, {"hop": 2, "between_forms": ["D", "D"], "atoms_that_move_A": [["Ir", 2.51]], "Ir_at_the_top": {"height_A": 2.24, "neighbours_A": {"S": [2.22], "Ir": [2.64, 2.65, 2.71, 2.73, 2.75, 2.81]}, "next_atom_beyond_those_A": 3.08, "Voronoi_volume_A3": 17.2, "Bader_charge_e": 0.09}, "top_over_its_two_ends_eV": {"r²SCAN": [0.66, 0.66]}, "top_over_the_lowest_form_eV": {"r²SCAN": 1.49}}, {"hop": 3, "between_forms": ["one that isn't listed", "one that isn't listed"], "atoms_that_move_A": [["Ir", 1.62], ["S", 1.15]], "S_at_the_top": {"height_A": 0.68, "neighbours_A": {"Ir": [2.22, 2.23, 2.4, 2.63, 2.68, 2.82]}, "next_atom_beyond_those_A": 3.14, "Voronoi_volume_A3": 16.5, "Bader_charge_e": -0.25}, "top_over_the_lowest_form_eV": {"r²SCAN": 2.7}}, {"hop": 4, "between_forms": ["one that isn't listed", "one that isn't listed"], "atoms_that_move_A": [["Ir", 2.95], ["S", 0.85]], "S_at_the_top": {"height_A": 0.75, "neighbours_A": {"Ir": [2.19, 2.28, 2.36, 2.42, 2.54]}, "next_atom_beyond_those_A": 3.1, "Voronoi_volume_A3": 15.6, "Bader_charge_e": -0.24}, "top_over_the_lowest_form_eV": {"r²SCAN": 2.7}}, {"hop": 5, "between_forms": ["one that isn't listed", "one that isn't listed"], "atoms_that_move_A": [["S", 1.0], ["Ir", 0.82]], "S_at_the_top": {"height_A": 1.26, "neighbours_A": {"Ir": [2.21, 2.27, 2.32, 2.49]}, "next_atom_beyond_those_A": 2.83, "Voronoi_volume_A3": 15.6, "Bader_charge_e": -0.23}, "top_over_the_lowest_form_eV": {"r²SCAN": 2.73}}, {"hop": 6, "between_forms": ["F", "E"], "atoms_that_move_A": [["Ir", 2.77], ["S", 1.09]], "S_at_the_top": {"height_A": 1.34, "neighbours_A": {"Ir": [2.24, 2.31, 2.38, 2.42, 2.61]}, "next_atom_beyond_those_A": 2.93, "Voronoi_volume_A3": 14.7, "Bader_charge_e": -0.25}, "top_over_its_two_ends_eV": {"r²SCAN": [0.75, 1.57]}, "top_over_the_lowest_form_eV": {"r²SCAN": 2.78}}], "lowest_route_along_[1-10]": {"hops_in_a_repeat": 9, "repeat_A": {"[1-10]": 2.72, "[22-1]": 0.0}, "highest_hop": 2, "migration_barrier_eV": {"r²SCAN": 1.49, "PBEsol": 1.31, "RPBE": 1.35}}, "lowest_route_along_[22-1]": {"hops_in_a_repeat": 30, "repeat_A": {"[1-10]": 2.72, "[22-1]": 11.53}, "highest_hop": 6, "migration_barrier_eV": {"r²SCAN": 2.78, "PBEsol": 2.79, "RPBE": 2.49}}}, {"defect": "S as an interstitial, or on a site beside an interstitial Ir atom", "searched": {"PET-MAD": {"starts": 214, "forms": 100, "paths": 538}, "r²SCAN": {"forms": 17, "paths": 12, "further_tops_looked_at": 17}}, "forms": [{"form": "A", "S": {"height_A": 0.68, "neighbours_A": {"Ir": [2.23, 2.23, 2.25, 2.25, 2.34, 2.39]}, "next_atom_beyond_those_A": 3.25, "Voronoi_volume_A3": 12.1, "from_the_nearest_Ir_site_A": 1.84, "Bader_charge_e": -0.28}, "over_the_lowest_form_eV": {"r²SCAN": 0.0}}, {"form": "B", "S": {"height_A": 0.43, "neighbours_A": {"Ir": [2.16, 2.17, 2.21, 2.21, 2.29]}, "next_atom_beyond_those_A": 3.21, "Voronoi_volume_A3": 12.8, "from_the_nearest_Ir_site_A": 1.7, "Bader_charge_e": -0.22}, "over_the_lowest_form_eV": {"r²SCAN": 0.34}}, {"form": "C", "S": {"height_A": 2.09, "neighbours_A": {"Ir": [2.2, 2.2, 2.26, 2.26, 2.28, 2.4, 2.4]}, "next_atom_beyond_those_A": 3.04, "Voronoi_volume_A3": 10.8, "from_the_nearest_Ir_site_A": 1.84, "Bader_charge_e": -0.26}, "over_the_lowest_form_eV": {"r²SCAN": 1.64}}, {"form": "D", "S": {"height_A": 1.0, "neighbours_A": {"Ir": [2.12, 2.18, 2.19, 2.2]}, "next_atom_beyond_those_A": 2.73, "Voronoi_volume_A3": 12.6, "from_the_nearest_Ir_site_A": 1.06, "Bader_charge_e": -0.2}, "Ir_atom_farthest_off_a_site": {"height_A": 0.32, "neighbours_A": {"S": [2.12], "Ir": [2.41, 2.42, 2.61, 2.62, 2.67, 2.68, 2.7]}, "next_atom_beyond_those_A": 3.38, "Voronoi_volume_A3": 13.6, "from_the_nearest_Ir_site_A": 1.22}, "S_to_that_A": 2.12, "host_atoms_well_off_their_sites": 2, "over_the_lowest_form_eV": {"r²SCAN": 3.24}}], "lowest_form_over_the_lowest_state_of_S_here_eV": {"r²SCAN": 0.03, "PBEsol": 0.08, "RPBE": 0.07}, "main_hops": [{"hop": 1, "between_forms": ["B", "A"], "atoms_that_move_A": [["S", 1.69]], "S_at_the_top": {"height_A": 0.48, "neighbours_A": {"Ir": [2.15, 2.16, 2.17]}, "next_atom_beyond_those_A": 2.41, "Voronoi_volume_A3": 12.8, "Bader_charge_e": -0.26}, "top_over_its_two_ends_eV": {"r²SCAN": [0.59, 0.93]}, "top_over_the_lowest_form_eV": {"r²SCAN": 0.93}}, {"hop": 2, "between_forms": ["one that isn't listed", "one that isn't listed"], "atoms_that_move_A": [["S", 2.48], ["Ir", 1.4], ["Ir", 0.98]], "S_at_the_top": {"height_A": 0.39, "neighbours_A": {"Ir": [2.07, 2.15, 2.16, 2.16]}, "next_atom_beyond_those_A": 2.68, "Voronoi_volume_A3": 11.7, "Bader_charge_e": -0.24}, "top_over_the_lowest_form_eV": {"r²SCAN": 3.4}}, {"hop": 3, "between_forms": ["D", "C"], "atoms_that_move_A": [["S", 1.77], ["Ir", 1.21], ["Ir", 1.01]], "S_at_the_top": {"height_A": 1.34, "neighbours_A": {"Ir": [2.13, 2.17, 2.17, 2.24]}, "next_atom_beyond_those_A": 2.54, "Voronoi_volume_A3": 11.9, "Bader_charge_e": -0.25}, "top_over_its_two_ends_eV": {"r²SCAN": [0.22, 1.81]}, "top_over_the_lowest_form_eV": {"r²SCAN": 3.45}}], "lowest_route_along_[1-10]": {"hops_in_a_repeat": 2, "repeat_A": {"[1-10]": 2.72, "[22-1]": 0.0}, "highest_hop": 1, "migration_barrier_eV": {"r²SCAN": 0.93, "PBEsol": 0.86, "RPBE": 0.8}}, "lowest_route_along_[22-1]": {"hops_in_a_repeat": 13, "repeat_A": {"[1-10]": 2.72, "[22-1]": 11.54}, "highest_hop": 3, "migration_barrier_eV": {"r²SCAN": 3.45, "PBEsol": 3.58, "RPBE": 3.16}}}], "result": {"in the perfect crystal": {"carried_in_r²SCAN_by": "S in place of Ir, with one Ir vacancy", "activation_energy_eV": {"r²SCAN": 2.72, "PBEsol": 3.02, "RPBE": 2.62}}, "along [1-10]": {"carried_in_r²SCAN_by": "S as an interstitial, or on a site beside an interstitial Ir atom", "activation_energy_eV": {"r²SCAN": 0.96, "PBEsol": 0.94, "RPBE": 0.87}}, "along [22-1]": {"carried_in_r²SCAN_by": "S in place of Ir, with one Ir vacancy", "activation_energy_eV": {"r²SCAN": 3.0, "PBEsol": 3.39, "RPBE": 2.78}}, "segregation_energy_eV_negative_if_bound": {"r²SCAN": -1.75, "PBEsol": -1.78, "RPBE": -1.56}, "easiest_top_over_the_lowest_state_in_the_perfect_crystal_eV": {"r²SCAN": -0.79, "PBEsol": -0.84, "RPBE": -0.69}, "easiest_direction_less_the_perfect_crystal_eV": {"r²SCAN": -1.76, "PBEsol": -2.08, "RPBE": -1.75}, "agreement": "The methods agree on the sign. In r²SCAN, PBEsol and RPBE the activation energy is lower along the boundary. They span 0.33 eV, or 16% of the largest.", "with_the_segregation_energy_counted": {"about": "That difference plus the segregation energy is the change in the activation energy of the flux of S, while it's dilute and in equilibrium with the perfect crystal. A strongly bound one soon fills its sites, and then gains less.", "easiest_direction_less_the_perfect_crystal_eV": {"r²SCAN": -3.5, "PBEsol": -3.85, "RPBE": -3.31}, "agreement": "The methods agree on the sign. In r²SCAN, PBEsol and RPBE that flux has a lower activation energy along the boundary. They span 0.54 eV, or 14% of the largest."}, "log10_rates": {"about": "The common logarithm of (kT/h) exp(−E/kT), per second, with that activation energy as E. The prefactor is assumed, and entropies and correlation are left out, so it may be off by a few powers of ten.", "at_100_C": {"easiest direction": {"r²SCAN": -0.1, "PBEsol": 0.2, "RPBE": 1.1, "spread": 1.2}, "perfect crystal": {"r²SCAN": -23.8, "PBEsol": -27.9, "RPBE": -22.5, "spread": 5.4}}, "at_400_C": {"easiest direction": {"r²SCAN": 6.0, "PBEsol": 6.1, "RPBE": 6.6, "spread": 0.6}, "perfect crystal": {"r²SCAN": -7.2, "PBEsol": -9.5, "RPBE": -6.5, "spread": 3.0}}}}, "structures": {"of": "S as an interstitial, or on a site beside an interstitial Ir atom, at the boundary, relaxed in r²SCAN", "cell_A": [[10.8752, 0.0, 0.0], [5.4376, 11.5349, 0.0], [0.0, 0.0, 23.2829]], "boundary_at_z_A": 11.64, "symbols": "Ir Ir Ir Ir Ir Ir Ir Ir Ir Ir Ir Ir Ir Ir Ir Ir Ir Ir Ir Ir Ir Ir Ir Ir Ir Ir Ir Ir Ir Ir Ir Ir Ir Ir Ir Ir Ir Ir Ir Ir Ir Ir Ir Ir Ir Ir Ir Ir Ir Ir Ir Ir Ir Ir Ir Ir Ir Ir Ir Ir Ir Ir Ir Ir Ir Ir Ir Ir Ir Ir Ir Ir Ir Ir Ir Ir Ir Ir Ir Ir Ir Ir Ir Ir Ir Ir Ir Ir Ir Ir Ir Ir Ir Ir Ir Ir Ir Ir Ir Ir Ir Ir Ir Ir Ir Ir Ir Ir Ir Ir Ir Ir Ir Ir Ir Ir Ir Ir Ir Ir Ir Ir Ir Ir Ir Ir Ir Ir Ir Ir Ir Ir Ir Ir Ir Ir Ir Ir Ir Ir Ir Ir Ir Ir Ir Ir Ir Ir Ir Ir Ir Ir Ir Ir Ir Ir Ir Ir Ir Ir Ir Ir Ir Ir Ir Ir Ir Ir Ir Ir Ir Ir Ir Ir Ir Ir Ir Ir Ir Ir Ir Ir Ir Ir Ir Ir Ir Ir Ir Ir Ir Ir Ir Ir Ir Ir Ir Ir Ir Ir S", "lowest_form_A": [[2.04, 9.46, 0.51], [0.68, 4.57, 0.57], [0.68, 0.23, 0.78], [0.68, 7.23, 1.7], [2.04, 2.5, 1.78], [2.04, 4.4, 21.48], [0.68, 8.8, 21.66], [2.04, 1.82, 22.41], [2.04, 6.69, 22.83], [4.76, 9.46, 0.51], [3.4, 4.57, 0.57], [3.4, 0.23, 0.78], [3.4, 7.23, 1.7], [4.76, 2.5, 1.78], [4.76, 4.4, 21.48], [3.4, 8.8, 21.66], [4.76, 1.82, 22.41], [4.76, 6.69, 22.83], [7.48, 9.46, 0.51], [6.12, 4.57, 0.57], [6.12, 0.23, 0.78], [6.12, 7.23, 1.7], [7.48, 2.5, 1.78], [7.48, 4.4, 21.48], [6.12, 8.8, 21.66], [7.48, 1.82, 22.41], [7.48, 6.69, 22.83], [10.2, 9.46, 0.51], [8.84, 4.57, 0.57], [8.84, 0.23, 0.78], [8.84, 7.23, 1.7], [10.2, 2.5, 1.78], [10.2, 4.4, 21.48], [8.84, 8.8, 21.66], [10.2, 1.82, 22.41], [10.2, 6.69, 22.83], [0.68, 9.7, 2.7], [2.04, 5.19, 2.87], [0.68, 0.72, 3.37], [2.04, 7.78, 3.96], [0.68, 3.28, 4.17], [2.03, 10.38, 4.85], [0.68, 5.85, 5.19], [2.04, 1.38, 5.6], [0.68, 8.45, 6.2], [2.04, 3.92, 6.44], [0.68, 10.97, 7.11], [2.04, 6.54, 7.47], [0.68, 2.01, 7.85], [2.04, 9.06, 8.51], [0.68, 4.61, 8.62], [0.68, 7.14, 9.83], [2.06, 2.78, 10.0], [0.68, 9.74, 10.75], [0.68, 4.86, 11.18], [0.68, 2.08, 12.15], [2.04, 6.97, 12.21], [2.01, 11.32, 12.42], [2.04, 4.3, 13.35], [0.68, 9.04, 13.43], [2.04, 1.83, 14.38], [0.68, 6.35, 14.52], [2.03, 10.82, 15.05], [0.68, 3.76, 15.6], [2.04, 8.26, 15.84], [0.68, 1.16, 16.56], [2.04, 5.69, 16.84], [0.68, 10.16, 17.28], [2.04, 3.09, 17.86], [0.68, 7.63, 18.11], [2.04, 0.56, 18.8], [0.68, 5.01, 19.13], [2.04, 9.58, 19.56], [0.68, 2.49, 20.17], [2.03, 6.94, 20.29], [0.68, 11.44, 21.09], [3.4, 9.7, 2.71], [4.76, 5.2, 2.88], [3.4, 0.72, 3.37], [4.76, 7.78, 3.96], [3.4, 3.28, 4.16], [4.76, 10.39, 4.87], [3.4, 5.85, 5.19], [4.76, 1.37, 5.6], [3.4, 8.46, 6.2], [4.76, 3.91, 6.44], [3.38, 10.98, 7.09], [4.76, 6.53, 7.47], [3.42, 2.0, 7.84], [4.77, 9.07, 8.53], [3.4, 4.61, 8.62], [4.76, 0.1, 9.4], [3.39, 7.14, 9.81], [4.76, 2.74, 10.0], [3.38, 9.7, 10.77], [3.4, 4.86, 11.19], [3.42, 2.16, 12.16], [4.77, 7.0, 12.18], [4.61, 11.27, 12.61], [4.76, 4.3, 13.35], [3.39, 9.01, 13.49], [4.76, 1.83, 14.37], [3.4, 6.35, 14.52], [4.76, 10.8, 15.13], [3.4, 3.76, 15.61], [4.75, 8.25, 15.88], [3.41, 1.16, 16.55], [4.76, 5.69, 16.85], [3.39, 10.16, 17.3], [4.76, 3.09, 17.86], [3.39, 7.63, 18.12], [4.76, 0.56, 18.79], [3.4, 5.01, 19.13], [4.75, 9.58, 19.56], [3.4, 2.49, 20.17], [4.75, 6.95, 20.29], [3.4, 11.43, 21.09], [6.12, 9.7, 2.71], [7.48, 5.2, 2.88], [6.12, 0.72, 3.38], [7.48, 7.78, 3.95], [6.12, 3.28, 4.16], [7.48, 10.39, 4.87], [6.12, 5.86, 5.19], [7.48, 1.37, 5.6], [6.12, 8.46, 6.2], [7.48, 3.91, 6.44], [6.12, 10.98, 7.1], [7.48, 6.53, 7.47], [6.12, 1.95, 7.88], [7.47, 9.07, 8.53], [6.12, 4.57, 8.61], [7.48, 0.1, 9.4], [6.12, 7.01, 9.74], [7.48, 2.74, 10.0], [6.12, 9.2, 11.08], [6.12, 4.82, 11.19], [6.12, 2.09, 12.15], [7.47, 7.01, 12.18], [7.63, 11.27, 12.61], [7.48, 4.3, 13.35], [6.12, 8.95, 13.68], [7.47, 1.83, 14.37], [6.12, 6.33, 14.54], [7.48, 10.8, 15.13], [6.12, 3.76, 15.61], [7.49, 8.25, 15.88], [6.12, 1.15, 16.55], [7.48, 5.69, 16.85], [6.12, 10.16, 17.33], [7.47, 3.09, 17.86], [6.12, 7.63, 18.13], [7.48, 0.56, 18.79], [6.12, 5.01, 19.14], [7.48, 9.58, 19.56], [6.12, 2.49, 20.17], [7.48, 6.95, 20.29], [6.12, 11.44, 21.1], [8.84, 9.7, 2.71], [10.2, 5.19, 2.87], [8.84, 0.72, 3.37], [10.19, 7.78, 3.96], [8.84, 3.28, 4.16], [10.21, 10.38, 4.85], [8.83, 5.85, 5.19], [10.2, 1.38, 5.6], [8.83, 8.46, 6.2], [10.19, 3.92, 6.44], [8.86, 10.98, 7.09], [10.19, 6.54, 7.47], [8.81, 2.0, 7.84], [10.19, 9.06, 8.51], [8.83, 4.61, 8.62], [10.12, 0.18, 9.28], [8.85, 7.14, 9.81], [10.18, 2.78, 10.0], [8.86, 9.7, 10.77], [8.84, 4.86, 11.19], [8.82, 2.16, 12.16], [10.19, 6.97, 12.21], [10.22, 11.32, 12.42], [10.2, 4.3, 13.35], [8.85, 9.01, 13.49], [10.19, 1.83, 14.38], [8.84, 6.35, 14.52], [10.2, 10.82, 15.05], [8.83, 3.76, 15.61], [10.2, 8.26, 15.84], [8.83, 1.16, 16.55], [10.2, 5.69, 16.84], [8.85, 10.16, 17.3], [10.19, 3.09, 17.86], [8.85, 7.63, 18.12], [10.19, 0.56, 18.8], [8.84, 5.02, 19.13], [10.2, 9.58, 19.56], [8.84, 2.49, 20.17], [10.2, 6.94, 20.29], [8.84, 11.44, 21.09], [2.12, 0.18, 9.28], [0.68, 0.0, 10.97]], "top_of_the_easiest_route_A": [[2.04, 9.46, 0.51], [0.68, 4.57, 0.57], [0.68, 0.23, 0.78], [0.68, 7.23, 1.7], [2.04, 2.5, 1.78], [2.04, 4.4, 21.48], [0.68, 8.8, 21.66], [2.04, 1.82, 22.41], [2.04, 6.69, 22.83], [4.76, 9.46, 0.51], [3.4, 4.57, 0.57], [3.4, 0.23, 0.78], [3.4, 7.23, 1.7], [4.76, 2.5, 1.78], [4.76, 4.4, 21.48], [3.4, 8.8, 21.66], [4.76, 1.82, 22.41], [4.76, 6.69, 22.83], [7.48, 9.46, 0.51], [6.12, 4.57, 0.57], [6.12, 0.23, 0.78], [6.12, 7.23, 1.7], [7.48, 2.5, 1.78], [7.48, 4.4, 21.48], [6.12, 8.8, 21.66], [7.48, 1.82, 22.41], [7.48, 6.69, 22.83], [10.2, 9.46, 0.51], [8.84, 4.57, 0.57], [8.84, 0.23, 0.78], [8.84, 7.23, 1.7], [10.2, 2.5, 1.78], [10.2, 4.4, 21.48], [8.84, 8.8, 21.66], [10.2, 1.82, 22.41], [10.2, 6.69, 22.83], [0.68, 9.69, 2.71], [2.04, 5.19, 2.88], [0.68, 0.72, 3.37], [2.04, 7.77, 3.95], [0.68, 3.27, 4.17], [2.04, 10.38, 4.86], [0.68, 5.84, 5.19], [2.04, 1.36, 5.61], [0.69, 8.45, 6.2], [2.04, 3.88, 6.44], [0.69, 10.97, 7.13], [2.05, 6.52, 7.46], [0.71, 1.97, 7.86], [2.05, 9.05, 8.51], [0.69, 4.6, 8.61], [2.04, 0.08, 9.43], [0.68, 7.12, 9.81], [2.04, 2.74, 10.0], [0.68, 9.69, 10.76], [0.68, 4.87, 11.18], [2.05, 7.04, 12.17], [2.05, 11.32, 12.4], [2.04, 4.34, 13.36], [0.69, 9.09, 13.44], [2.03, 1.82, 14.36], [0.68, 6.39, 14.52], [2.04, 10.83, 15.04], [0.67, 3.77, 15.6], [2.03, 8.28, 15.87], [0.68, 1.17, 16.55], [2.03, 5.69, 16.85], [0.68, 10.18, 17.28], [2.04, 3.1, 17.86], [0.67, 7.64, 18.12], [2.04, 0.57, 18.79], [0.68, 5.02, 19.13], [2.03, 9.58, 19.56], [0.68, 2.49, 20.16], [2.03, 6.95, 20.29], [0.68, 11.44, 21.09], [3.4, 9.69, 2.71], [4.76, 5.19, 2.88], [3.4, 0.71, 3.38], [4.76, 7.77, 3.95], [3.4, 3.27, 4.17], [4.76, 10.38, 4.87], [3.4, 5.84, 5.19], [4.76, 1.36, 5.6], [3.4, 8.45, 6.19], [4.76, 3.88, 6.45], [3.39, 10.97, 7.08], [4.76, 6.52, 7.46], [3.4, 1.93, 7.89], [4.76, 9.03, 8.49], [3.4, 4.57, 8.62], [4.78, 0.08, 9.44], [3.4, 7.05, 9.75], [4.75, 2.74, 10.01], [3.39, 9.4, 10.9], [3.4, 4.85, 11.19], [3.38, 2.1, 12.16], [4.74, 7.07, 12.15], [4.81, 10.93, 12.66], [4.75, 4.32, 13.36], [3.38, 8.92, 13.62], [4.75, 1.84, 14.37], [3.39, 6.35, 14.54], [4.76, 10.85, 15.18], [3.39, 3.76, 15.61], [4.75, 8.28, 15.88], [3.4, 1.16, 16.55], [4.75, 5.69, 16.85], [3.39, 10.18, 17.32], [4.75, 3.1, 17.86], [3.39, 7.64, 18.12], [4.75, 0.57, 18.79], [3.4, 5.02, 19.14], [4.76, 9.59, 19.56], [3.39, 2.49, 20.17], [4.76, 6.96, 20.29], [3.4, 11.44, 21.1], [6.12, 9.69, 2.71], [7.48, 5.18, 2.87], [6.12, 0.72, 3.38], [7.48, 7.77, 3.96], [6.12, 3.27, 4.17], [7.5, 10.37, 4.85], [6.12, 5.84, 5.19], [7.48, 1.37, 5.61], [6.12, 8.45, 6.19], [7.48, 3.89, 6.45], [6.15, 10.97, 7.08], [7.48, 6.53, 7.46], [6.11, 1.95, 7.88], [7.48, 9.05, 8.5], [6.11, 4.59, 8.62], [7.48, 0.09, 9.44], [6.13, 7.11, 9.79], [7.43, 2.78, 9.99], [6.15, 9.64, 10.78], [6.1, 4.87, 11.19], [6.08, 2.15, 12.16], [7.47, 6.98, 12.2], [7.49, 11.32, 12.4], [7.44, 4.41, 13.39], [6.19, 8.9, 13.58], [7.46, 1.84, 14.36], [6.09, 6.38, 14.56], [7.48, 10.82, 15.03], [6.1, 3.77, 15.62], [7.48, 8.27, 15.87], [6.11, 1.17, 16.55], [7.48, 5.69, 16.85], [6.13, 10.18, 17.32], [7.47, 3.1, 17.86], [6.12, 7.64, 18.13], [7.47, 0.57, 18.79], [6.11, 5.02, 19.14], [7.48, 9.58, 19.56], [6.11, 2.5, 20.17], [7.48, 6.95, 20.29], [6.12, 11.44, 21.09], [8.84, 9.69, 2.71], [10.2, 5.18, 2.87], [8.84, 0.72, 3.37], [10.2, 7.76, 3.96], [8.84, 3.27, 4.17], [10.2, 10.38, 4.88], [8.84, 5.84, 5.19], [10.2, 1.37, 5.6], [8.85, 8.44, 6.19], [10.2, 3.9, 6.45], [8.85, 10.96, 7.12], [10.2, 6.53, 7.47], [8.82, 1.98, 7.88], [10.2, 9.05, 8.5], [8.84, 4.61, 8.62], [10.22, 0.02, 9.24], [8.84, 7.15, 9.81], [10.22, 2.82, 10.0], [8.85, 9.71, 10.76], [8.82, 4.93, 11.19], [8.74, 2.46, 12.22], [10.2, 7.0, 12.2], [10.21, 11.34, 12.39], [10.2, 4.37, 13.38], [8.85, 9.06, 13.45], [10.19, 1.81, 14.35], [8.84, 6.39, 14.53], [10.2, 10.83, 15.03], [8.83, 3.76, 15.61], [10.2, 8.28, 15.84], [8.82, 1.17, 16.55], [10.19, 5.7, 16.84], [8.84, 10.17, 17.28], [10.19, 3.1, 17.86], [8.84, 7.64, 18.12], [10.19, 0.57, 18.8], [8.84, 5.02, 19.13], [10.2, 9.58, 19.55], [8.83, 2.49, 20.17], [10.2, 6.94, 20.3], [8.84, 11.44, 21.09], [0.72, 2.23, 12.19], [-1.26, 0.79, 11.16]]}, "run_times": ["search for forms and paths on the learned potential PET-MAD, 35 runs (107 to 201 atoms): 2 to 1,947 s each on 8 vCPUs (AMD EPYC, AMD EPYC 9755, Intel Xeon).", "search for forms and paths on the learned potential PET-MAD, 3 runs (199 to 201 atoms): 22 to 10,952 s each on 16 vCPUs (AMD EPYC 9755, Intel Xeon).", "force constants on the learned potential PET-MAD, from which DFT's optimiser starts, 41 runs (199 to 201 atoms): 56 to 476 s each on 8 vCPUs (AMD EPYC, AMD EPYC 9755, Intel Xeon).", "r²SCAN relaxations of forms, paths and saddles in the DFT code, 48 runs (199 to 201 atoms): 15 to 231 s each on one H100.", "r²SCAN single point, with a search for lower electronic states, in the DFT code, 23 runs (108 to 201 atoms): 40 to 101 s each on one H100.", "PBEsol stresses of the perfect crystal, for its lattice, in the DFT code (1 atoms): 5 s on 16 vCPUs (AMD EPYC).", "PBEsol single point, with a search for lower electronic states, in the DFT code, 10 runs (199 to 201 atoms): 28 to 33 s each on one H100.", "RPBE stresses of the perfect crystal, for its lattice, in the DFT code (1 atoms): 5 s on 16 vCPUs (AMD EPYC).", "RPBE single point, with a search for lower electronic states, in the DFT code, 10 runs (199 to 201 atoms): 31 to 35 s each on one H100.", "r²SCAN single point, with a search for lower electronic states, in the DFT code, 2 runs (108 to 200 atoms): 49 to 76 s each on one H200.", "PBEsol single point, with a search for lower electronic states, in the DFT code (200 atoms): 31 s on one H200.", "RPBE single point, with a search for lower electronic states, in the DFT code (200 atoms): 30 s on one H200.", "r²SCAN relaxations of forms, paths and saddles in the DFT code, 10 runs (107 to 108 atoms): 375 to 4,251 s each on 8 vCPUs (AMD EPYC, Intel Xeon).", "PBEsol single point, with a search for lower electronic states, in the DFT code, 4 runs (107 to 108 atoms): 181 to 254 s each on 8 vCPUs (AMD EPYC, AMD EPYC 9755, Intel Xeon).", "RPBE single point, with a search for lower electronic states, in the DFT code, 4 runs (107 to 108 atoms): 178 to 270 s each on 8 vCPUs (AMD EPYC, AMD EPYC 9755).", "r²SCAN single point, with a search for lower electronic states, in the DFT code, 3 runs (107 atoms): 384 to 700 s each on 16 vCPUs (AMD EPYC, AMD EPYC 9755)."]}